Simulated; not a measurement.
{"formula": "Ba3Sr2Ti5O15", "space_group": "C2/m", "property": "the electronic and static permittivities, Born charges and optical vibrations at Γ", "method": {"name": "the dielectric response, starting from the crystal as relaxed in r²SCAN+rVV10", "program": "our DFT code", "run_in": "r²SCAN+rVV10", "as_run": ["Our DFT code calculated the response to a field by perturbation theory in r²SCAN, and the vibrations at Γ from displacements in r²SCAN+rVV10, for the relaxed crystal."], "by_quantity": ["birefringence: r²SCAN, of the electrons alone, at long wavelengths; in size", "electronic permittivity: r²SCAN", "refractive index: r²SCAN, of the electrons alone, at long wavelengths"], "in_general": "Perturbation theory gives the electronic permittivity and, except in most magnets, the Born charges. Where it can't take the ground state's functional, another stands in. Harmonic vibrations give the ions' part. Against measurements, r²SCAN's electronic permittivity was typically 5% off (HSE06's 2%), at worst 31% high or 66% low, and the top frequency 3%. Across 120 crystals, r²SCAN's static permittivity was typically 4% off below 20, and 21% above. Our DFT code gives the electrons' response and force constants. A repeat uses VASP. Our own scripts take slopes where runs give only forces or Berry phases, impose symmetry and sum rules, find the modes, and apply Gonze and Lee's formulas.", "caveats": ["The real crystal has Ba and Sr at random. This is an ordered model of it, in a supercell of five formula units, which isn't cubic."]}, "notes": ["Our DFT code calculated the response to a field by perturbation theory in r²SCAN, and the vibrations at Γ from displacements in r²SCAN+rVV10, for the relaxed crystal."], "caution": "Some of these results are doubtful; see the notes after them.", "values": {"electronic_permittivity": "5.88 (in r²SCAN)", "static_permittivity": null, "refractive_index": "2.424 (in r²SCAN)", "birefringence": "0.003 (in r²SCAN)", "lowest_optical_vibration_at_Γ_in_cm⁻¹": -150, "highest_vibration_at_Γ_without_the_longitudinal_shift_in_cm⁻¹": 780, "highest_vibration_at_Γ_with_the_longitudinal_shift_in_cm⁻¹": 780}, "structure": {"cell": {"a": 16.744, "b": 5.586, "c": 6.842, "beta": 105.8}, "sites": [["Ba", "2a", 0, 0, 0], ["Ba", "4i", 0.4002, 0, 0.6016], ["Sr", "4i", 0.1997, 0, 0.8005], ["Ti", "2c", 0, 0, 0.5], ["Ti", "4i", 0.2011, 0, 0.2999], ["Ti", "4i", 0.3979, 0, 0.0995], ["O", "2b", 0, 0.5, 0], ["O", "4f", 0.25, 0.25, 0.5], ["O", "4i", 0.1006, 0, 0.3998], ["O", "4i", 0.2993, 0, 0.1988], ["O", "8j", 0.0523, 0.2475, 0.7003], ["O", "8j", 0.1533, 0.2504, 0.0972]], "relaxed_in": "r²SCAN+rVV10", "starting_structure": "a guess, made by putting Sr on some of the Ba sites of a supercell of BaTiO3"}, "notes_on_the_results": {"notes": ["Electronic permittivity ε∞, with the ions held: 5.87 along b, and from 5.87 to 5.88 in the plane of a and c, with a mean of 5.88. Well below the gap and above the vibrations, the mean gives a refractive index of 2.424, and the birefringence is 0.003.", "Born charges in e, as means over directions, with their range over an element's sites: Ba +2.73 to +2.74, Sr +2.54, Ti +7.13 to +7.21, O −3.30 to −3.26.", "The static permittivity is too unsure to count as a result. A vibration at Γ is imaginary, at 150i cm⁻¹, so in r²SCAN+rVV10 the crystal would distort, unless zero-point motion or heat holds it. The ions' response holds only at a minimum. Moving the atoms along the vibration at 150i cm⁻¹ would lower the space group to C2. From the electrons and the real vibrations alone, the static permittivity would be 8.58 along b, and from 8.57 to 8.85 in the plane of a and c, with a mean of 8.66.", "Optical vibrations at Γ, without the longitudinal shift, run from 150i to 780 cm⁻¹, and number 72. Other imaginary ones lie at 149i and 147i cm⁻¹. The lowest one's kinetic energy is 56% O and 43% Ti, and the highest one's 97% O. With the field that a long polar wave brings, the polar vibrations reach 779 cm⁻¹ at most, so the highest frequency is still the 780 of one that isn't polar.", "By site, the lowest vibration's kinetic energy is 18% O5, 17% Ti2, 17% Ti3 and 17% O6."], "on_the_method": {"caveats": ["The static permittivity is too unsure to count as a result. A vibration at Γ is imaginary, at 150i cm⁻¹, so in r²SCAN+rVV10 the crystal would distort, unless zero-point motion or heat holds it.", "Other imaginary ones lie at 149i and 147i cm⁻¹."]}}, "run_times": {"this_calculation": ["Our DFT code, r²SCAN+rVV10 finite-difference Γ-point phonons with their ground state (25 atoms, 60 k-points): 5.9 min on 16 vCPUs (AMD EPYC).", "Our DFT code, r²SCAN DFPT permittivity and Born charges with their ground state (25 atoms, 60 k-points, further k-points of its own for the field's response): 36 s on 16 vCPUs (AMD EPYC).", "Together these used 1.7 vCPU-hours."]}}